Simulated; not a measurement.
{"subject": "Diffusion of Mg along the coincidence interface of Cu(111) with N-terminated wurtzite AlN(000-1)", "series": ["Solutes and the host's own atoms diffusing along the coincidence interface of Cu(111) with N-terminated wurtzite AlN(000-1), in which the moving element changes", "Diffusion of Mg along interfaces of Cu (fcc), in which the liner or cap changes"], "method": "Plane-wave PAW r²SCAN, at a cutoff of 510 eV, with no spin–orbit coupling, zero-point energy, tunnelling or entropy. The periodic cell has 160 sites and one defect, 9.1 Å from its images. Its size is fixed, as are the atoms at its second interface, 14.5 Å away through the Cu and 10.2 Å on the other side. The perfect crystal's cell has 108 sites, and meshes that are about as dense. A learned potential proposed the defect's forms and the hops between them, some of several atoms at once, from 4.5 Å into the Cu, where heights are negative, to 1.0 Å beyond the interface. The guest wasn't tried on the sites of the AlN or inside that, where it may lie lower. An optimiser of ours then relaxed on r²SCAN's forces the forms that might be lowest, and the forms and saddles of the lowest routes, aiming at 0.03 eV/Å, on 6 k-points and with a Gaussian smearing of 0.25 eV. Those runs had no spin. It passed by those of the host's hops that the potential, corrected by the case's DFT results, put about 0.3 eV or more under their route's top. For some lesser hop it found only a path that stays under the route's top, and no saddle. Hops in which atoms pass from site to site in a ring round the cell were left out. Each relaxed hop was traced from end to end, in steps that move no atom by more than about 1 Å, so a short one may have no points but its ends and its top. No frequencies were calculated. Each energy is a single point on 34 k-points, with a search for lower electronic states, extrapolated from a smearing of 0.15 eV. There the program solves a few k-points and interpolates to the rest, and the search's trials take a coarser mesh. The other methods are such single points on r²SCAN's deciding structures, on 34 k-points, scaled to their own volume of Cu: PBEsol (480 eV, lengths × 0.9964) and RPBE (480 eV, lengths × 1.0269). Lengths, charges and moments are r²SCAN's. A route is a chain of hops that carries Mg on without end, at least partly along the named direction, and its migration barrier is its highest point over that defect's lowest form. A guest and its vacancy or extra atom travel together, within about half the cell's width, so routes on which they part are left out. Each activation energy counts from the lowest state in its own cell, so where the interface binds the mover it can have a higher one than the crystal and still carry more. An activation energy adds the cost of forming that defect from the lowest state of Mg in the same cell, with the host's atoms taken from or given to the perfect crystal.", "known_errors": "In random cases without a gap, a second search, twice as hard and on another potential, changed the easiest direction's value by 0.03 eV on average (2% of the mean value), and by over 0.1 eV in 4 of 32, and the other direction's by 0.02 eV on average (1% of the mean value), and by over 0.1 eV in 3 of 32. In tests, mostly of metals' grain boundaries, a new search in a cell of about twice the area changed the easiest direction's value by 0.15 eV on average (8% of the mean value), and by over 0.1 eV in 7 of 12, and the other direction's by 0.13 eV on average (6% of the mean value), and by over 0.1 eV in 3 of 11. One ordered boundary or interface at 0 K isn't a real one, which is more disordered and has many routes.", "lab_check": "This sort missed its lab check, of activation energies along wires' interfaces. Differences between liners or caps were off by 0.39 eV, or 128% of their measured size. Real liners and caps are often amorphous, and ours are crystals.", "clean_interface": {"method": "r²SCAN", "surface_cells_of_wire_and_partner": [13, 9], "angle_between_their_shortest_lattice_vectors_deg": 13.9, "wire_strain_percent": 0, "partner_principal_strains_percent": [-2.2, -2.2], "wire_thickness_A": 14.5, "partner_thickness_A": 10.3, "wire_atoms_in_a_full_layer": 13, "wire_atoms_added_at_the_interface": -3, "wires_outer_layers": [{"atoms": 10, "spacing_from_the_partners_first_layer_A": 1.85}], "pairs_across_the_interface": {"Cu-Al": {"shortest_A": 2.76, "within_3.04_A": {"pairs_per_nm2": 25.0, "mean_A": 2.9}}, "Cu-N": {"shortest_A": 1.92, "within_2.44_A": {"pairs_per_nm2": 16.7, "mean_A": 2.06}}}, "work_of_parting_one_layer_within_the_wire_J_m2": 3.4, "found_by": "learned potentials' searches over translations and the number of the wire's atoms, with the lowest forms relaxed in r²SCAN. The orientation and termination were chosen, and the interface was kept sharp."}, "in_the_perfect_crystal": [{"defect": "Mg on a site", "searched": {"PET-MAD": {"starts": 5, "forms": 1}, "r²SCAN": {"forms": 1}}, "forms": [{"form": "A", "Mg": {"neighbours_A": {"Cu": [2.58, 2.58, 2.58, 2.58, 2.58, 2.58, 2.58, 2.58, 2.58, 2.58, 2.58, 2.58]}, "next_atom_beyond_those_A": 3.57, "Voronoi_volume_A3": 12.2, "from_the_nearest_Cu_site_A": 0.0, "Bader_charge_e": 1.59}, "over_the_lowest_form_eV": {"r²SCAN": 0.0}}], "lowest_form_over_the_lowest_state_of_Mg_here_eV": {"r²SCAN": 0.0, "PBEsol": 0.0, "RPBE": 0.0}}, {"defect": "Mg in place of Cu, with one Cu vacancy", "searched": {"PET-MAD": {"starts": 20, "forms": 6, "paths": 9}, "r²SCAN": {"forms": 2, "paths": 2, "further_tops_looked_at": 1}}, "forms": [{"form": "A", "Mg": {"neighbours_A": {"Cu": [2.53, 2.53, 2.53, 2.53, 2.57, 2.57, 2.66, 2.66, 2.66, 2.66, 2.74]}, "next_atom_beyond_those_A": 3.36, "Voronoi_volume_A3": 13.7, "from_the_nearest_Cu_site_A": 0.22, "Bader_charge_e": 1.58}, "emptiest_Cu_site_before_it_was_emptied": {"neighbours_A": {"Cu": [2.53, 2.53, 2.53, 2.53, 2.53, 2.53, 2.53, 2.53, 2.53, 2.53, 2.53, 2.53]}, "next_atom_beyond_those_A": 3.58, "Voronoi_volume_A3": 11.4}, "nearest_atom_to_that_site_now_A": 2.31, "Mg_to_that_A": 2.31, "over_the_lowest_form_eV": {"r²SCAN": 0.0}}, {"form": "B", "Mg": {"neighbours_A": {"Cu": [2.57, 2.58, 2.58, 2.58, 2.58, 2.58, 2.58, 2.59, 2.59, 2.59, 2.59, 2.59]}, "next_atom_beyond_those_A": 3.55, "Voronoi_volume_A3": 12.2, "from_the_nearest_Cu_site_A": 0.02, "Bader_charge_e": 1.59}, "emptiest_Cu_site_before_it_was_emptied": {"neighbours_A": {"Cu": [2.53, 2.53, 2.53, 2.53, 2.53, 2.53, 2.53, 2.53, 2.53, 2.53, 2.53, 2.53]}, "next_atom_beyond_those_A": 3.58, "Voronoi_volume_A3": 11.4}, "nearest_atom_to_that_site_now_A": 2.46, "Mg_to_that_A": 4.36, "over_the_lowest_form_eV": {"r²SCAN": 0.14}}], "lowest_form_over_the_lowest_state_of_Mg_here_eV": {"r²SCAN": 1.02, "PBEsol": 1.09, "RPBE": 0.89}, "main_hops": [{"hop": 1, "between_forms": ["A", "A"], "atoms_that_move_A": [["Mg", 2.08]], "Mg_at_the_top": {"neighbours_A": {"Cu": [2.42, 2.42, 2.42, 2.42, 2.77, 2.77, 2.77, 2.77]}, "next_atom_beyond_those_A": 3.29, "Voronoi_volume_A3": 15.1, "Bader_charge_e": 1.58}, "top_over_its_two_ends_eV": {"r²SCAN": [0.35, 0.35]}, "top_over_the_lowest_form_eV": {"r²SCAN": 0.35}}, {"hop": 2, "between_forms": ["A", "B"], "atoms_that_move_A": [["Cu", 2.44]], "Cu_at_the_top": {"neighbours_A": {"Cu": [2.33, 2.34, 2.34, 2.34]}, "next_atom_beyond_those_A": 2.7, "Voronoi_volume_A3": 14.4, "Bader_charge_e": 0.04}, "top_over_its_two_ends_eV": {"r²SCAN": [0.77, 0.63]}, "top_over_the_lowest_form_eV": {"r²SCAN": 0.77}}], "lowest_route_in_any_direction": {"hops_in_a_repeat": 7, "repeat_A": 2.53, "highest_hop": 2, "migration_barrier_eV": {"r²SCAN": 0.77, "PBEsol": 0.79, "RPBE": 0.66}}}, {"defect": "Mg as an interstitial, or on a site beside an interstitial Cu atom", "not_calculated": "The learned potential put this defect's forms, and any routes that it found, over 1 eV above another's."}], "at_the_interface": [{"defect": "Mg on a site", "searched": {"PET-MAD": {"starts": 25, "forms": 9}, "r²SCAN": {"forms": 1}}, "forms": [{"form": "A", "Mg": {"height_A": -0.54, "neighbours_A": {"N": [2.2, 2.2, 2.2], "Cu": [2.56, 2.56, 2.56, 2.79, 2.79, 2.79], "Al": [2.73, 2.73, 2.73]}, "next_atom_beyond_those_A": 3.75, "Voronoi_volume_A3": 13.2, "from_the_nearest_Cu_site_A": 0.26, "Bader_charge_e": 1.66}, "over_the_lowest_form_eV": {"r²SCAN": 0.0}}], "lowest_form_over_the_lowest_state_of_Mg_here_eV": {"r²SCAN": 0.0, "PBEsol": 0.14, "RPBE": 0.0}}, {"defect": "Mg in place of Cu, with one Cu vacancy", "searched": {"PET-MAD": {"starts": 192, "forms": 149, "paths": 267}, "r²SCAN": {"forms": 17, "paths": 12, "further_tops_looked_at": 9}}, "forms": [{"form": "A", "Mg": {"height_A": -0.56, "neighbours_A": {"N": [2.05, 2.29, 2.38]}, "next_atom_beyond_those_A": 2.64, "Voronoi_volume_A3": 14.9, "from_the_nearest_Cu_site_A": 0.38, "Bader_charge_e": 1.66}, "emptiest_Cu_site_before_it_was_emptied": {"height_A": -0.92, "neighbours_A": {"N": [1.98]}, "next_atom_beyond_those_A": 2.42, "Voronoi_volume_A3": 12.8}, "nearest_atom_to_that_site_now_A": 2.06, "Mg_to_that_A": 2.18, "over_the_lowest_form_eV": {"r²SCAN": 0.0}}, {"form": "B", "Mg": {"height_A": -0.57, "neighbours_A": {"N": [2.05, 2.3, 2.37]}, "next_atom_beyond_those_A": 2.66, "Voronoi_volume_A3": 15.1, "from_the_nearest_Cu_site_A": 0.34, "Bader_charge_e": 1.66}, "emptiest_Cu_site_before_it_was_emptied": {"height_A": -0.92, "neighbours_A": {"N": [1.98]}, "next_atom_beyond_those_A": 2.42, "Voronoi_volume_A3": 12.8}, "nearest_atom_to_that_site_now_A": 1.85, "Mg_to_that_A": 2.25, "host_atoms_well_off_their_sites": 2, "over_the_lowest_form_eV": {"r²SCAN": 0.05}}, {"form": "C", "Mg": {"height_A": -0.56, "neighbours_A": {"N": [2.03, 2.3, 2.43], "Cu": [2.58, 2.66, 2.69], "Al": [2.65]}, "next_atom_beyond_those_A": 2.72, "Voronoi_volume_A3": 14.4, "from_the_nearest_Cu_site_A": 1.45, "Bader_charge_e": 1.66}, "emptiest_Cu_site_before_it_was_emptied": {"height_A": -0.92, "neighbours_A": {"N": [1.98]}, "next_atom_beyond_those_A": 2.42, "Voronoi_volume_A3": 12.8}, "nearest_atom_to_that_site_now_A": 1.75, "Mg_to_that_A": 2.43, "over_the_lowest_form_eV": {"r²SCAN": 0.39}}, {"form": "D", "Mg": {"height_A": -0.53, "neighbours_A": {"N": [2.11, 2.11]}, "next_atom_beyond_those_A": 2.41, "Voronoi_volume_A3": 16.3, "from_the_nearest_Cu_site_A": 1.45, "Bader_charge_e": 1.67}, "emptiest_Cu_site_before_it_was_emptied": {"height_A": -0.96, "neighbours_A": {"N": [1.92]}, "next_atom_beyond_those_A": 2.39, "Voronoi_volume_A3": 14.1}, "nearest_atom_to_that_site_now_A": 1.53, "Mg_to_that_A": 1.53, "host_atoms_well_off_their_sites": 1, "over_the_lowest_form_eV": {"r²SCAN": 0.58}}, {"form": "E", "Mg": {"height_A": -0.56, "neighbours_A": {"N": [2.06, 2.27, 2.34], "Cu": [2.52], "Al": [2.65]}, "next_atom_beyond_those_A": 2.72, "Voronoi_volume_A3": 15.5, "from_the_nearest_Cu_site_A": 1.35, "Bader_charge_e": 1.66}, "emptiest_Cu_site_before_it_was_emptied": {"height_A": -2.93, "neighbours_A": {"Cu": [2.43, 2.49, 2.5, 2.51, 2.51, 2.53, 2.53, 2.54, 2.55, 2.55, 2.61]}, "next_atom_beyond_those_A": 3.38, "Voronoi_volume_A3": 11.9}, "nearest_atom_to_that_site_now_A": 2.36, "Mg_to_that_A": 3.46, "host_atoms_well_off_their_sites": 2, "over_the_lowest_form_eV": {"r²SCAN": 1.35}}, {"form": "F", "Mg": {"height_A": -0.92, "neighbours_A": {"N": [1.96]}, "next_atom_beyond_those_A": 2.5, "Voronoi_volume_A3": 15.4, "from_the_nearest_Cu_site_A": 0.17, "Bader_charge_e": 1.62}, "emptiest_Cu_site_before_it_was_emptied": {"height_A": -2.93, "neighbours_A": {"Cu": [2.43, 2.49, 2.5, 2.51, 2.51, 2.53, 2.53, 2.54, 2.55, 2.55, 2.61]}, "next_atom_beyond_those_A": 3.38, "Voronoi_volume_A3": 11.9}, "nearest_atom_to_that_site_now_A": 2.35, "Mg_to_that_A": 4.52, "over_the_lowest_form_eV": {"r²SCAN": 1.37}}], "lowest_form_over_the_lowest_state_of_Mg_here_eV": {"r²SCAN": 0.43, "PBEsol": 0.65, "RPBE": 0.26}, "main_hops": [{"hop": 1, "between_forms": ["C", "F"], "atoms_that_move_A": [["Cu", 2.48], ["Cu", 2.43], ["Mg", 1.29]], "Mg_at_the_top": {"height_A": -0.63, "neighbours_A": {"N": [2.01]}, "next_atom_beyond_those_A": 2.46, "Voronoi_volume_A3": 13.6, "Bader_charge_e": 1.65}, "top_over_its_two_ends_eV": {"r²SCAN": [1.22, 0.24]}, "top_over_the_lowest_form_eV": {"r²SCAN": 1.61}}, {"hop": 2, "between_forms": ["one that isn't listed", "one that isn't listed"], "atoms_that_move_A": [["Cu", 2.41]], "Cu_at_the_top": {"height_A": -2.79, "neighbours_A": {"Cu": [2.36, 2.37, 2.41, 2.57, 2.72, 2.74, 2.84], "Mg": [2.56]}, "next_atom_beyond_those_A": 3.01, "Voronoi_volume_A3": 14.5, "Bader_charge_e": -0.14}, "top_over_the_lowest_form_eV": {"r²SCAN": 1.64}}, {"hop": 3, "between_forms": ["D", "E"], "atoms_that_move_A": [["Cu", 2.37]], "Cu_at_the_top": {"height_A": -1.6, "neighbours_A": {"Cu": [2.36, 2.4, 2.49, 2.65, 2.65], "N": [2.64], "Mg": [2.7]}, "next_atom_beyond_those_A": 3.1, "Voronoi_volume_A3": 15.7, "Bader_charge_e": 0.08}, "top_over_its_two_ends_eV": {"r²SCAN": [1.08, 0.31]}, "top_over_the_lowest_form_eV": {"r²SCAN": 1.66}}], "lowest_route_along_[-101]": {"hops_in_a_repeat": 28, "repeat_A": {"[-101]": 6.32, "[1-21]": 6.57}, "highest_hop": 3, "migration_barrier_eV": {"r²SCAN": 1.66, "PBEsol": 1.63, "RPBE": 1.69}}, "lowest_route_along_[1-21]": {"hops_in_a_repeat": 28, "repeat_A": {"[-101]": 6.32, "[1-21]": 6.57}, "highest_hop": 3, "migration_barrier_eV": {"r²SCAN": 1.66, "PBEsol": 1.63, "RPBE": 1.69}}}, {"defect": "Mg as an interstitial, or on a site beside an interstitial Cu atom", "searched": {"PET-MAD": {"starts": 203, "forms": 86, "paths": 612}, "r²SCAN": {"forms": 12, "paths": 5, "further_tops_looked_at": 24}}, "forms": [{"form": "A", "Mg": {"height_A": -0.62, "neighbours_A": {"N": [2.24, 2.24, 2.24], "Cu": [2.68, 2.68, 2.68, 2.8, 2.8, 2.81], "Al": [2.77, 2.77, 2.77]}, "next_atom_beyond_those_A": 3.7, "Voronoi_volume_A3": 14.5, "from_the_nearest_Cu_site_A": 0.18, "Bader_charge_e": 1.67}, "Cu_atom_farthest_off_a_site": {"height_A": -0.89, "neighbours_A": {"Cu": [2.41, 2.41, 2.41, 2.52, 2.53, 2.53, 2.71, 2.71, 2.72], "N": [2.53, 2.53, 2.53], "Al": [2.98, 2.98, 2.98]}, "next_atom_beyond_those_A": 3.6, "Voronoi_volume_A3": 11.6, "from_the_nearest_Cu_site_A": 1.58}, "Mg_to_that_A": 5.27, "host_atoms_well_off_their_sites": 7, "over_the_lowest_form_eV": {"r²SCAN": 0.0}}, {"form": "B", "Mg": {"height_A": -0.6, "neighbours_A": {"N": [2.1, 2.24]}, "next_atom_beyond_those_A": 2.51, "Voronoi_volume_A3": 12.9, "from_the_nearest_Cu_site_A": 1.43, "Bader_charge_e": 1.66}, "Cu_atom_farthest_off_a_site": {"height_A": -0.86, "neighbours_A": {"N": [2.21, 2.46], "Cu": [2.41, 2.47, 2.49, 2.5, 2.54, 2.61, 2.72], "Mg": [2.63], "Al": [2.69]}, "next_atom_beyond_those_A": 2.99, "Voronoi_volume_A3": 12.0, "from_the_nearest_Cu_site_A": 1.52}, "Mg_to_that_A": 2.63, "host_atoms_well_off_their_sites": 6, "over_the_lowest_form_eV": {"r²SCAN": 0.87}}, {"form": "C", "Mg": {"height_A": -0.92, "neighbours_A": {"N": [1.97]}, "next_atom_beyond_those_A": 2.51, "Voronoi_volume_A3": 16.1, "from_the_nearest_Cu_site_A": 0.99, "Bader_charge_e": 1.62}, "Cu_atom_farthest_off_a_site": {"height_A": -0.94, "neighbours_A": {"N": [2.14, 2.62], "Cu": [2.34, 2.39, 2.43, 2.5, 2.57, 2.62], "Al": [2.62]}, "next_atom_beyond_those_A": 2.97, "Voronoi_volume_A3": 12.7, "from_the_nearest_Cu_site_A": 1.89}, "Mg_to_that_A": 3.1, "host_atoms_well_off_their_sites": 6, "over_the_lowest_form_eV": {"r²SCAN": 0.92}}, {"form": "D", "Mg": {"height_A": -0.66, "neighbours_A": {"N": [2.03]}, "next_atom_beyond_those_A": 2.5, "Voronoi_volume_A3": 14.7, "from_the_nearest_Cu_site_A": 1.15, "Bader_charge_e": 1.65}, "Cu_atom_farthest_off_a_site": {"height_A": -0.9, "neighbours_A": {"N": [2.12, 2.64], "Cu": [2.32, 2.45, 2.47, 2.48, 2.5, 2.63], "Mg": [2.77]}, "next_atom_beyond_those_A": 2.8, "Voronoi_volume_A3": 12.2, "from_the_nearest_Cu_site_A": 1.48}, "Mg_to_that_A": 2.77, "host_atoms_well_off_their_sites": 7, "over_the_lowest_form_eV": {"r²SCAN": 0.97}}], "lowest_form_over_the_lowest_state_of_Mg_here_eV": {"r²SCAN": 0.01, "PBEsol": 0.0, "RPBE": 0.2}, "main_hops": [{"hop": 1, "between_forms": ["C", "D"], "atoms_that_move_A": [["Mg", 1.72], ["Cu", 1.29], ["Cu", 1.05], ["Cu", 1.02], ["Cu", 0.95], ["Cu", 0.93], ["Cu", 0.9], ["Cu", 0.89]], "Mg_at_the_top": {"height_A": -0.94, "neighbours_A": {"N": [1.96]}, "next_atom_beyond_those_A": 2.49, "Voronoi_volume_A3": 15.6, "Bader_charge_e": 1.62}, "top_over_its_two_ends_eV": {"r²SCAN": [0.19, 0.15]}, "top_over_the_lowest_form_eV": {"r²SCAN": 1.12}}, {"hop": 2, "between_forms": ["D", "B"], "atoms_that_move_A": [["Cu", 2.4], ["Cu", 1.94], ["Cu", 1.07]], "Cu_at_the_top": {"height_A": -0.96, "neighbours_A": {"N": [2.05], "Cu": [2.29, 2.31, 2.36, 2.54, 2.71], "Al": [2.63]}, "next_atom_beyond_those_A": 2.78, "Voronoi_volume_A3": 13.4, "Bader_charge_e": 0.26}, "top_over_its_two_ends_eV": {"r²SCAN": [0.32, 0.42]}, "top_over_the_lowest_form_eV": {"r²SCAN": 1.29}}], "lowest_route_along_[-101]": {"highest_hop": 2, "migration_barrier_eV": {"r²SCAN": 1.29, "PBEsol": 1.31, "RPBE": 1.07}}, "lowest_route_along_[1-21]": {"highest_hop": 2, "migration_barrier_eV": {"r²SCAN": 1.29, "PBEsol": 1.31, "RPBE": 1.07}}}], "result": {"in the perfect crystal": {"carried_in_r²SCAN_by": "Mg in place of Cu, with one Cu vacancy", "activation_energy_eV": {"r²SCAN": 1.79, "PBEsol": 1.88, "RPBE": 1.55}}, "along [-101]": {"carried_in_r²SCAN_by": "Mg as an interstitial, or on a site beside an interstitial Cu atom", "activation_energy_eV": {"r²SCAN": 1.3, "PBEsol": 1.31, "RPBE": 1.28}}, "along [1-21]": {"carried_in_r²SCAN_by": "Mg as an interstitial, or on a site beside an interstitial Cu atom", "activation_energy_eV": {"r²SCAN": 1.3, "PBEsol": 1.31, "RPBE": 1.28}}, "segregation_energy_eV_negative_if_bound": {"r²SCAN": -1.91, "PBEsol": -2.01, "RPBE": -1.58}, "easiest_direction_less_the_perfect_crystal_eV": {"r²SCAN": -0.48, "PBEsol": -0.57, "RPBE": -0.27}, "with_the_segregation_energy_counted": {"about": "That difference plus the segregation energy is the change in the activation energy of the flux of Mg, while it's dilute and in equilibrium with the perfect crystal. A strongly bound one soon fills its sites, and then gains less.", "easiest_direction_less_the_perfect_crystal_eV": {"r²SCAN": -2.39, "PBEsol": -2.59, "RPBE": -1.85}, "agreement": "The methods agree on the sign. In r²SCAN, PBEsol and RPBE that flux has a lower activation energy along the interface. They span 0.74 eV, or 29% of the largest."}, "log10_rates": {"about": "The common logarithm of (kT/h) exp(−E/kT), per second, with that activation energy as E. The prefactor is assumed, and entropies and correlation are left out, so it may be off by a few powers of ten.", "at_100_C": {"easiest direction": {"r²SCAN": -4.7, "PBEsol": -4.8, "RPBE": -4.4, "spread": 0.4}, "perfect crystal": {"r²SCAN": -11.3, "PBEsol": -12.5, "RPBE": -8.0, "spread": 4.5}}, "at_400_C": {"easiest direction": {"r²SCAN": 3.4, "PBEsol": 3.3, "RPBE": 3.6, "spread": 0.3}, "perfect crystal": {"r²SCAN": -0.3, "PBEsol": -0.9, "RPBE": 1.5, "spread": 2.4}}}}, "structures": {"of": "Mg as an interstitial, or on a site beside an interstitial Cu atom, at the interface, relaxed in r²SCAN", "cell_A": [[8.849, 2.1896, 0.0], [-6.3207, 6.5687, 0.0], [0.0, 0.0, 24.7168]], "interface_at_z_A": 12.36, "symbols": "N N N N N N N N N Al Al Al Al Al Al Al Al Al Cu Cu Cu Cu Cu Cu Cu Cu Cu Cu Cu Cu Cu N N N N N N N N N Al Al Al Al Al Al Al Al Al N N N N N N N N N Al Al Al Al Al Al Al Al Al N N N N N N N N N Al Al Al Al Al Al Al Al Al Cu Cu Cu Cu Cu Cu Cu Cu Cu Cu Cu Cu Cu Cu Cu Cu Cu Cu Cu Cu Cu Cu Cu Cu Cu Cu Cu Cu Cu Cu Cu Cu Cu Cu Cu Cu Cu Cu Cu Cu Cu Cu Cu Cu Cu Cu Cu Cu Cu Cu Cu Cu Cu Cu Cu Cu Cu Cu Cu Cu Cu Cu Cu Cu Cu Cu Cu Cu Cu Cu Cu Cu Cu Cu Cu Mg", "lowest_form_A": [[-2.94, 5.58, 20.79], [-0.85, 3.39, 20.79], [-0.0, 6.32, 20.79], [1.27, 1.2, 20.8], [2.1, 4.13, 20.8], [2.95, 7.04, 20.79], [4.22, 1.95, 20.8], [5.05, 4.87, 20.79], [7.16, 2.67, 20.79], [-3.35, 7.28, 21.42], [-1.26, 5.09, 21.43], [-0.41, 8.02, 21.44], [0.83, 2.9, 21.42], [1.68, 5.84, 21.44], [2.53, 8.74, 21.44], [3.79, 3.66, 21.42], [-4.21, 4.38, 21.43], [6.73, 4.37, 21.43], [5.06, 5.32, 23.73], [-5.07, 5.36, 23.77], [-0.0, 0.98, 23.82], [-1.25, 3.17, 23.73], [-2.55, 5.35, 23.73], [2.51, 0.97, 23.88], [1.28, 3.16, 23.88], [0.02, 5.35, 23.77], [-1.28, 7.52, 23.82], [3.79, 3.14, 23.88], [2.55, 5.34, 23.82], [1.26, 7.53, 23.75], [6.32, 3.14, 23.77], [-3.35, 7.29, 13.29], [-1.27, 5.09, 13.34], [-0.38, 8.04, 13.18], [0.84, 2.89, 13.29], [1.64, 5.86, 13.18], [8.84, 2.12, 13.18], [3.78, 3.65, 13.29], [-4.21, 4.36, 13.34], [6.74, 4.38, 13.34], [-2.95, 5.58, 13.9], [-0.85, 3.4, 13.9], [-0.04, 6.31, 13.86], [1.26, 1.18, 13.86], [2.08, 4.14, 13.86], [2.96, 7.01, 13.86], [4.24, 1.94, 13.86], [5.06, 4.86, 13.9], [7.18, 2.7, 13.86], [-2.95, 5.59, 15.8], [-0.84, 3.39, 15.8], [-0.0, 6.33, 15.76], [1.26, 1.19, 15.76], [2.1, 4.13, 15.76], [2.94, 7.04, 15.76], [4.22, 1.94, 15.76], [5.05, 4.85, 15.8], [7.17, 2.66, 15.76], [-3.37, 7.29, 16.38], [-1.26, 5.1, 16.38], [-0.42, 8.02, 16.38], [0.84, 2.9, 16.38], [1.68, 5.83, 16.38], [2.53, 8.74, 16.38], [3.78, 3.64, 16.38], [4.63, 6.56, 16.38], [6.74, 4.36, 16.38], [-3.37, 7.29, 18.28], [-1.26, 5.1, 18.28], [-0.42, 8.02, 18.28], [0.85, 2.9, 18.28], [1.68, 5.83, 18.28], [2.53, 8.75, 18.28], [3.78, 3.64, 18.28], [4.63, 6.56, 18.28], [6.74, 4.36, 18.28], [-2.95, 5.59, 18.88], [-0.84, 3.39, 18.88], [-0.0, 6.32, 18.89], [1.27, 1.2, 18.9], [2.1, 4.13, 18.9], [2.95, 7.04, 18.89], [4.22, 1.94, 18.9], [5.05, 4.86, 18.88], [7.16, 2.67, 18.89], [6.33, 4.61, 1.12], [-3.8, 4.61, 1.12], [-5.07, 6.79, 1.18], [-0.01, 2.43, 1.17], [-1.27, 4.62, 1.12], [-2.53, 6.79, 1.17], [2.53, 2.42, 1.21], [1.26, 4.63, 1.18], [0.01, 6.8, 1.16], [5.07, 2.41, 1.18], [3.8, 4.62, 1.17], [2.52, 6.8, 1.16], [7.58, 2.42, 1.16], [-1.27, 1.69, 3.21], [-2.53, 3.88, 3.19], [-3.79, 6.06, 3.21], [1.26, 1.68, 3.22], [-0.01, 3.88, 3.21], [-1.26, 6.06, 3.21], [3.8, 1.69, 3.22], [2.52, 3.89, 3.22], [1.26, 6.07, 3.22], [6.32, 1.69, 3.22], [5.06, 3.89, 3.21], [3.79, 6.08, 3.21], [2.52, 8.26, 3.22], [-2.53, 5.34, 5.28], [2.53, 0.96, 5.27], [1.26, 3.14, 5.27], [-0.0, 5.33, 5.27], [-1.27, 7.52, 5.27], [3.79, 3.15, 5.27], [2.53, 5.34, 5.27], [1.26, 7.53, 5.27], [6.31, 3.15, 5.27], [5.06, 5.34, 5.27], [-5.05, 5.34, 5.27], [-0.01, 0.96, 5.27], [-1.27, 3.15, 5.28], [-1.28, 4.61, 7.34], [-2.54, 6.8, 7.34], [2.52, 2.42, 7.33], [1.26, 4.6, 7.31], [-0.02, 6.79, 7.3], [5.04, 2.42, 7.31], [3.79, 4.6, 7.34], [2.53, 6.79, 7.3], [7.58, 2.43, 7.3], [6.33, 4.61, 7.34], [-3.8, 4.59, 7.34], [-5.06, 6.8, 7.31], [0.0, 2.42, 7.34], [-0.02, 3.93, 9.41], [-1.29, 6.12, 9.43], [3.8, 1.7, 9.4], [2.5, 3.87, 9.4], [1.24, 6.09, 9.32], [6.35, 1.69, 9.33], [5.11, 3.85, 9.41], [3.74, 6.01, 9.43], [2.51, 8.22, 9.33], [-1.2, 1.67, 9.43], [-2.53, 3.87, 9.44], [-3.84, 6.02, 9.41], [1.28, 1.66, 9.4], [0.13, 2.62, 11.43], [-2.77, 6.81, 11.43], [-1.09, 8.77, 11.38], [3.9, 4.4, 11.43], [1.37, 4.87, 11.38], [-1.29, 4.77, 11.42], [-3.92, 4.51, 11.42], [0.98, 0.18, 11.38], [6.47, 4.54, 11.43], [2.53, 2.42, 11.46], [-1.27, -1.23, 11.74]], "top_of_the_easiest_route_A": [[-2.94, 5.58, 20.79], [-0.85, 3.39, 20.79], [-0.0, 6.32, 20.79], [1.27, 1.2, 20.8], [2.1, 4.13, 20.8], [2.95, 7.04, 20.79], [4.22, 1.95, 20.8], [5.05, 4.87, 20.79], [7.16, 2.67, 20.79], [-3.35, 7.28, 21.42], [-1.26, 5.09, 21.43], [-0.41, 8.02, 21.44], [0.83, 2.9, 21.42], [1.68, 5.84, 21.44], [2.53, 8.74, 21.44], [3.79, 3.66, 21.42], [-4.21, 4.38, 21.43], [6.73, 4.37, 21.43], [5.06, 5.32, 23.73], [-5.07, 5.36, 23.77], [-0.0, 0.98, 23.82], [-1.25, 3.17, 23.73], [-2.55, 5.35, 23.73], [2.51, 0.97, 23.88], [1.28, 3.16, 23.88], [0.02, 5.35, 23.77], [-1.28, 7.52, 23.82], [3.79, 3.14, 23.88], [2.55, 5.34, 23.82], [1.26, 7.53, 23.75], [6.32, 3.14, 23.77], [-3.34, 7.4, 13.3], [-1.22, 5.17, 13.28], [-0.34, 8.06, 13.19], [0.89, 2.95, 13.2], [1.75, 5.87, 13.28], [8.93, 2.23, 13.34], [3.82, 3.66, 13.26], [-4.15, 4.42, 13.36], [6.78, 4.41, 13.31], [-2.91, 5.69, 13.83], [-0.8, 3.46, 13.87], [0.06, 6.37, 13.87], [1.31, 1.25, 13.95], [2.15, 4.17, 13.88], [3.01, 7.09, 13.9], [4.31, 1.97, 13.87], [5.09, 4.89, 13.88], [7.23, 2.7, 13.87], [-2.91, 5.64, 15.77], [-0.81, 3.43, 15.77], [0.04, 6.36, 15.77], [1.29, 1.25, 15.82], [2.13, 4.15, 15.78], [2.98, 7.08, 15.8], [4.27, 1.98, 15.78], [5.08, 4.88, 15.78], [7.2, 2.7, 15.78], [-3.33, 7.33, 16.38], [-1.24, 5.14, 16.37], [-0.38, 8.05, 16.4], [0.87, 2.95, 16.41], [1.72, 5.86, 16.39], [2.56, 8.78, 16.4], [3.82, 3.67, 16.39], [4.68, 6.6, 16.37], [6.77, 4.4, 16.37], [-3.35, 7.31, 18.29], [-1.24, 5.12, 18.27], [-0.4, 8.04, 18.29], [0.86, 2.93, 18.3], [1.7, 5.85, 18.29], [2.55, 8.77, 18.29], [3.81, 3.66, 18.29], [4.66, 6.58, 18.28], [6.76, 4.39, 18.27], [-2.93, 5.6, 18.88], [-0.83, 3.41, 18.89], [0.02, 6.33, 18.89], [1.28, 1.22, 18.9], [2.12, 4.15, 18.9], [2.97, 7.06, 18.89], [4.24, 1.96, 18.9], [5.07, 4.88, 18.88], [7.18, 2.68, 18.89], [6.29, 4.57, 1.11], [-3.84, 4.57, 1.12], [-5.11, 6.76, 1.17], [-0.04, 2.39, 1.16], [-1.3, 4.58, 1.11], [-2.57, 6.76, 1.16], [2.49, 2.39, 1.21], [1.23, 4.59, 1.18], [-0.03, 6.77, 1.15], [5.03, 2.38, 1.18], [3.76, 4.58, 1.17], [2.49, 6.77, 1.16], [7.55, 2.38, 1.15], [-1.34, 1.62, 3.19], [-2.6, 3.81, 3.18], [-3.86, 6.0, 3.2], [1.19, 1.62, 3.22], [-0.08, 3.81, 3.2], [-1.33, 6.0, 3.19], [3.72, 1.62, 3.22], [2.45, 3.82, 3.23], [1.19, 6.01, 3.22], [6.25, 1.62, 3.21], [4.98, 3.82, 3.21], [3.72, 6.01, 3.21], [2.46, 8.19, 3.22], [-2.63, 5.23, 5.25], [2.42, 0.86, 5.27], [1.15, 3.05, 5.27], [-0.1, 5.23, 5.25], [-1.37, 7.43, 5.25], [3.68, 3.06, 5.27], [2.42, 5.24, 5.28], [1.16, 7.43, 5.26], [6.21, 3.06, 5.26], [4.95, 5.25, 5.28], [-5.16, 5.25, 5.27], [-0.11, 0.87, 5.27], [-1.38, 3.04, 5.26], [-1.41, 4.46, 7.29], [-2.69, 6.66, 7.3], [2.37, 2.29, 7.32], [1.12, 4.46, 7.33], [-0.14, 6.65, 7.26], [4.91, 2.3, 7.28], [3.66, 4.47, 7.35], [2.38, 6.65, 7.31], [7.45, 2.3, 7.3], [6.19, 4.48, 7.34], [-3.95, 4.49, 7.34], [-5.21, 6.68, 7.33], [-0.15, 2.28, 7.35], [-0.22, 3.71, 9.4], [-1.48, 5.92, 9.3], [3.66, 1.54, 9.31], [2.37, 3.69, 9.43], [1.03, 5.86, 9.36], [6.14, 1.48, 9.25], [4.96, 3.68, 9.44], [3.61, 5.88, 9.41], [2.33, 8.03, 9.35], [-1.4, 1.48, 9.47], [-2.73, 3.78, 9.38], [-4.0, 5.97, 9.47], [1.1, 1.52, 9.44], [-0.14, 2.33, 11.46], [-1.51, 4.7, 11.39], [0.03, 9.0, 11.4], [3.74, 4.37, 11.41], [1.03, 4.43, 11.43], [2.18, 6.48, 11.4], [-4.12, 4.54, 11.43], [0.54, 0.01, 11.44], [6.27, 4.74, 11.42], [5.94, 0.18, 11.32], [2.62, 2.02, 11.69]]}, "run_times": ["search for forms and paths on the learned potential PET-MAD, 24 runs (107 to 161 atoms): 2 to 4,138 s each on 8 vCPUs (AMD EPYC, Intel Xeon).", "search for forms and paths on the learned potential PET-MAD, 2 runs (159 to 161 atoms): 4,999 to 8,905 s each on 16 vCPUs (AMD EPYC).", "force constants on the learned potential PET-MAD, from which DFT's optimiser starts, 18 runs (159 to 161 atoms): 43 to 258 s each on 8 vCPUs (AMD EPYC, Intel Xeon).", "r²SCAN relaxations of forms, paths and saddles in the DFT code, 27 runs (159 to 161 atoms): 10 to 117 s each on one H100.", "r²SCAN single point, with a search for lower electronic states, in the DFT code, 22 runs (107 to 161 atoms): 39 to 72 s each on one H100.", "PBEsol stresses of the perfect crystal, for its lattice, in the DFT code (1 atoms): 4 s on 16 vCPUs (AMD EPYC).", "PBEsol single point, with a search for lower electronic states, in the DFT code, 11 runs (107 to 161 atoms): 23 to 39 s each on one H100.", "RPBE stresses of the perfect crystal, for its lattice, in the DFT code (1 atoms): 5 s on 16 vCPUs (AMD EPYC).", "RPBE single point, with a search for lower electronic states, in the DFT code, 11 runs (107 to 161 atoms): 25 to 40 s each on one H100.", "r²SCAN single point, with a search for lower electronic states, in the DFT code (160 atoms): 44 s on one H200.", "PBEsol single point, with a search for lower electronic states, in the DFT code (160 atoms): 29 s on one H200.", "RPBE single point, with a search for lower electronic states, in the DFT code (160 atoms): 29 s on one H200.", "r²SCAN relaxations of forms, paths and saddles in the DFT code, 5 runs (107 to 108 atoms): 171 to 341 s each on 8 vCPUs (AMD EPYC, AMD EPYC 9755)."]}